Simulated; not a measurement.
{"series": "Adsorption of the compounds MCl4 on Si(100)-(2×1), with one Cl on each dimer atom", "what_changes": "the central atom M", "about": "These values are gathered from the members' own records, and the series may have further members that aren't given here. A pair of members is compared in the methods that have both. The methods disagree on it if two put it in opposite orders, each by more than any stated margin, and it's otherwise too close to tell if one is within that margin. Signs are counted likewise. A percentage is null where the mean size is within the margin. Agreement between methods doesn't show that they're right.", "quantities": [{"quantity": "adsorption energy, in eV", "methods_and_checks": ["Plane-wave PAW DFT, with one adsorbate in a periodic slab's cell. A learned potential proposed the poses, r²SCAN+rVV10 relaxed the best, and the other functionals took its lowest structure, which they relaxed again on metals and left as it was elsewhere, so another form may be lower in them. Each value is for the lowest structure found in which the adsorbate stays whole, counted from the clean slab and the free adsorbate, and is negative for binding. A member that reacted in every start, or in effect in its lowest structure, is missing. Reactions weren't searched for and no barrier was calculated, so a member with no remark on a lower product may be only metastable too. Members can also differ in their cell, as each one's coverage shows, and unlike surfaces in their slab's thickness and in how fully they're ended."], "members": [{"member": "SiCl4", "note": "0.8 per nm²; no bond to the surface; its class is unchecked against measurements", "r²SCAN+rVV10": -0.28, "rev-vdW-DF2": -0.26, "RPBE-D3": -0.25, "HSE06-D3": -0.36, "ωB97M-V": -0.32}, {"member": "GeCl4", "note": "0.8 per nm²; no bond to the surface; its class is unchecked against measurements", "r²SCAN+rVV10": -0.3, "rev-vdW-DF2": -0.27, "RPBE-D3": -0.26, "HSE06-D3": -0.37, "ωB97M-V": -0.34}, {"member": "ZrCl4", "note": "0.8 per nm²; no bond to the surface; its class is unchecked against measurements", "r²SCAN+rVV10": -0.34, "rev-vdW-DF2": -0.3, "RPBE-D3": -0.29, "HSE06-D3": -0.45, "ωB97M-V": -0.39}, {"member": "SnCl4", "note": "0.8 per nm²; no bond to the surface; its class is unchecked against measurements", "r²SCAN+rVV10": -0.33, "rev-vdW-DF2": -0.29, "RPBE-D3": -0.28, "HSE06-D3": -0.42, "ωB97M-V": -0.37}, {"member": "HfCl4", "note": "0.8 per nm²; no bond to the surface; its class is unchecked against measurements", "r²SCAN+rVV10": -0.34, "rev-vdW-DF2": -0.29, "RPBE-D3": -0.29, "HSE06-D3": -0.44, "ωB97M-V": -0.38}], "agreement": {"margin": 0.05, "all methods": {"on_each_member's_sign": {"agree": 5, "disagree": 0}, "on_each_pair's_order": {"agree": 0, "disagree": 0, "too_close_to_tell": 10}}, "rev-vdW-DF2 against r²SCAN+rVV10": {"on_each_member's_sign": {"agree": 5, "disagree": 0}, "on_each_pair's_order": {"agree": 0, "disagree": 0, "too_close_to_tell": 10}, "mean_difference": 0.036, "mean_absolute_difference_as_percent_of_the_mean_size": 11.3, "mean_absolute_difference_in_changes_between_members_as_percent_of_their_mean_size": null}, "RPBE-D3 against r²SCAN+rVV10": {"on_each_member's_sign": {"agree": 5, "disagree": 0}, "on_each_pair's_order": {"agree": 0, "disagree": 0, "too_close_to_tell": 10}, "mean_difference": 0.044, "mean_absolute_difference_as_percent_of_the_mean_size": 13.8, "mean_absolute_difference_in_changes_between_members_as_percent_of_their_mean_size": null}, "HSE06-D3 against r²SCAN+rVV10": {"on_each_member's_sign": {"agree": 5, "disagree": 0}, "on_each_pair's_order": {"agree": 2, "disagree": 0, "too_close_to_tell": 8}, "mean_difference": -0.09, "mean_absolute_difference_as_percent_of_the_mean_size": 28.3, "mean_absolute_difference_in_changes_between_members_as_percent_of_their_mean_size": null}, "ωB97M-V against r²SCAN+rVV10": {"on_each_member's_sign": {"agree": 5, "disagree": 0}, "on_each_pair's_order": {"agree": 2, "disagree": 0, "too_close_to_tell": 8}, "mean_difference": -0.042, "mean_absolute_difference_as_percent_of_the_mean_size": 13.2, "mean_absolute_difference_in_changes_between_members_as_percent_of_their_mean_size": null}}}]}